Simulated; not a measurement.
{"material": "R-3c Ti₂O₃(01-12) on Fdd2 Ag₂O₃(010)", "family": "metals on semiconductors and insulators", "design": {"substrate": "Ag2O3", "film": "Ti2O3", "fit": 1}, "method": "One abrupt interface between two stoichiometric slabs in vacuum, at 0 K, with the film strained to the substrate. Indices are on the axes of each space group's standard setting. Each crystal was relaxed beforehand in r²SCAN+rVV10 in VASP. The learned potential PET-MAD ranked its faces and endings, and with D3 chose the arrangement, and but for magnetic metals and some other magnets set the film's thinning and inner displacements and each slab's far face, which DFT holds as they are. r²SCAN+rVV10 in our DFT code (PAW, 480 eV, dipole correction) relaxed up to 6 Å on each side of the interface, and the same atoms of each slab alone, for up to three pairs of endings. The values are those of the pair with the highest work of separation less the cost of its two cuts, which is the potential's less what the bare slabs gain in DFT. Band edges are those of the unstrained bulk crystals in HSE06, plus any spin–orbit shift from r²SCAN in VASP, lined up by the atoms' potentials in each slab's middle, and followed to the interface along any field there.", "check_against_measurements": {"summary": "The barriers were compared with published measurements on 249 pairs, whatever face was measured and with a pair's two barriers related by its measured gap, and were 0.45 eV off for electrons and 0.53 for holes (root mean square), with the largest misses on wide gaps. Their differences between two substrates under one metal beat predicting none, though for electrons only narrowly without the gaps of over 5 eV, but those between two metals on one substrate didn't: they were 0.44 eV off against 0.38, though 70% of those measured at 0.2 eV or more had the right sign. The works were compared with those of 62 pairs, mostly from liquid drops on ceramics or glass and then raised by 28% (the median by which the solid metals' calculated surface energies exceed their liquids' measured surface tensions), and were 0.76 J/m² too high on average, most of all on nitrides, SiC and diamond, and their differences were worse than predicting none (1.04 against 0.54 J/m²). The dipole is unchecked. Where two metals' barriers were calculated to differ by 0.65 eV or more, the measured difference was typically a third of that, so a ranking of metals is the calculation's, and may not hold in real contacts. The 25 electron barriers that were calculated at 0.6 eV or less, with 1.5 eV or more for holes, were 0.5 eV too low on average. About a fifth of the library was added after this comparison: most of its magnets, ordered alloys and semimetals, every crystal of over 24 atoms, and those with Pr, Nd or a noble gas. Eleven electron barriers with those metals, seven of them Cr's, were then 0.77 eV off, or 0.43 without Cr on BN, which was 2.2 eV too low. Three more were stopped unfinished.", "properties": {"electron barrier": {"bar": "missed, with an error in a change of substrate of 0.63 eV, against a bar of 0.40 and 1.31 for predicting no change", "least_change_taken_as_resolved": "0.65 eV"}, "hole barrier": {"bar": "missed, with an error in a change of substrate of 0.80 eV, against a bar of 0.40 and 1.71 for predicting no change", "least_change_taken_as_resolved": "0.8 eV"}}, "failed": {"a barrier's change between two metals on one substrate": "an error of 0.44 eV, against a bar of 0.40 and 0.38 for predicting no change", "work of separation": "an error in a change of 1.04 J/m², against a bar of 0.45 and 0.54 for predicting no change"}}, "known_limit": "Against measurements of liquid metals on crystals with a gap, this method's works of separation did worse than predicting no change. They are those of ideal, clean faces, and can be many times the measured ones, above all on diamond, SiC and nitrides. Our DFT code often warns that a k-mesh, which is shifted off Γ, lacks the crystal's symmetry. For 107 bulk crystals with that warning, the HSE06 gaps were within 0.1 eV of VASP's. Its effect on the slabs is untested.", "warnings": ["Nothing tests how far the two crystals would react in time, or whether this interface could be grown. Other faces, endings or oxygen contents can give very different values."], "caution": "Some of these results are doubtful; see the notes after them.", "substrate": {"formula": "Ag2O3", "space_group": "Fdd2", "lattice_lengths_A": [10.478, 12.9, 3.621], "face": "(010)", "cells_in_the_ending": 1, "outer_planes_before_relaxing": "O, Ag at 0.5 Å, O at 1.1 Å, Ag at 1.7 Å", "on_the_relaxed_bare_face": "each element's outermost atom lies at a depth of 0.0 Å for O and 0.5 Å for Ag", "hse06_gap_eV": 1.7, "r2scan_rvv10_gap_without_spin_orbit_coupling_eV": 0.71, "spin_orbit_coupling_included": true, "bare_ionisation_energy_eV": 7.61, "bare_electron_affinity_eV": 5.91}, "film": {"formula": "Ti2O3", "space_group": "R-3c", "lattice_lengths_A": [5.09, 5.09, 13.769], "face": "(01-12)", "cells_in_the_ending": 1, "outer_planes_before_relaxing": "O₂, Ti₂ at 0.5 Å, O₂ at 1.2 Å, Ti₂ at 1.9 Å", "on_the_relaxed_bare_face": "each element's outermost atom lies at a depth of 0.0 Å for O and 0.5 Å for Ti", "note": "The lattice lengths are the unstrained crystal's, and the bare levels the strained film's.", "bare_work_function_eV": 2.97}, "fit": "2 cells of Ti₂O₃(01-12) on 3 of Ag₂O₃(010), with [2-201] along [103], in 56.9 Å² and 185 atoms; the film is strained by +2.9% and −0.3% in the plane and −0.8% along its normal", "values": {"electron_barrier_eV": 0.23, "hole_barrier_eV": 1.47, "work_of_separation_J_per_m2": 6.96, "shortest_distance_across_A": 1.64, "interface_dipole_eV": -3.17}, "standard_errors": {}, "definitions": {"electron_barrier_eV": "The substrate's conduction edge less the Fermi level.", "hole_barrier_eV": "The Fermi level less the substrate's valence edge.", "work_of_separation_J_per_m2": "The energy to part the interface into two relaxed slabs, with the film still strained.", "shortest_distance_across_A": "The shortest distance between an atom of the substrate and one of the film.", "interface_dipole_eV": "How far joining raises the film's levels against the substrate's, from where a common vacuum level puts them."}, "search": ["the learned potential PET-MAD, with D3's dispersion, relaxed 32 placings, and has a work of separation of 7.50 J/m² for this one", "Ag₂O₃ ends, before relaxing and in one cell of its face, in O, Ag at 0.5 Å, O at 1.1 Å, Ag at 1.7 Å", "Ti₂O₃ ends, before relaxing and in one cell of its face, in O₂, Ti₂ at 0.5 Å, O₂ at 1.2 Å, Ti₂ at 1.9 Å"], "other_endings": [], "bonding": "shortest distance across 1.64 Å (Ti–O, the film's atom first); contacts within 1.17 times their covalent radii and 0.7 Å of both atoms' shortest: Ti–O 14.1 per nm² at 1.64–1.83 Å", "structure": {"cell_A": [[-5.431, -5.239, 0.0], [5.431, -5.239, 0.0], [0.0, 0.0, 50.4]], "symbols": "O Ag O Ag O O Ag O Ag O O Ag O Ag O O Ag O Ag O O Ag O Ag O O Ag O Ag O O Ag O Ag O O Ag O Ag O O Ag O Ag O O Ag O Ag O O Ag O Ag O O Ag O Ag O O Ag O Ag O O Ag O Ag O O Ag O Ag O O Ag O Ag O O Ag O Ag O O Ag O Ag O O Ag O Ag O O Ag O Ag O O Ag O Ag O O O Ti Ti O O Ti Ti O O O O Ti Ti O O Ti Ti O O O O Ti Ti O O Ti Ti O O O O Ti Ti O O Ti Ti O O O O Ti Ti O O Ti Ti O O O O Ti Ti O O Ti Ti O O O O Ti Ti O O Ti Ti O O O O Ti Ti O O Ti Ti O O", "substrate_atoms": 105, "positions_from_the_learned_potential_A": [[0.8, -2.61, 6.63], [-0.58, -1.3, 7.1], [-0.21, -5.21, 7.38], [0.99, -3.8, 8.19], [-1.24, -2.46, 8.78], [1.39, -5.06, 9.79], [3.62, -6.48, 10.27], [0.55, -2.62, 10.9], [-1.83, -4.02, 11.48], [3.21, -5.42, 11.94], [-1.32, -2.8, 13.04], [2.72, -6.62, 13.5], [1.47, -5.24, 14.1], [-0.9, -3.86, 14.7], [0.49, -2.44, 15.16], [-0.41, -5.06, 16.26], [0.0, -1.24, 16.72], [-1.25, -2.62, 17.33], [0.0, -4.0, 17.93], [5.02, -5.42, 18.39], [0.49, -2.8, 19.49], [-0.9, -1.38, 19.95], [-0.34, -5.24, 20.55], [0.91, -3.86, 21.15], [-1.32, -2.44, 21.61], [1.4, -5.06, 22.71], [3.61, -6.46, 23.17], [0.55, -2.63, 23.92], [-1.79, -4.06, 24.42], [3.15, -5.53, 24.96], [-1.52, -3.32, 26.28], [1.82, -6.96, 25.71], [1.56, -6.12, 27.57], [0.11, -4.51, 27.1], [0.79, -3.48, 29.04], [-1.01, -7.85, 6.63], [-2.39, -6.54, 7.1], [3.41, -5.21, 7.38], [-0.82, -9.04, 8.19], [2.38, -2.46, 8.78], [5.01, -5.06, 9.79], [-3.62, -6.48, 10.27], [-1.26, -7.86, 10.9], [1.79, -4.02, 11.48], [-4.03, -5.42, 11.94], [2.3, -2.8, 13.04], [0.91, -1.38, 13.5], [5.09, -5.24, 14.1], [2.72, -3.86, 14.7], [-1.32, -7.68, 15.16], [3.21, -5.06, 16.26], [-1.81, -6.47, 16.72], [2.37, -2.62, 17.33], [3.63, -4.0, 17.93], [-2.22, -5.42, 18.39], [-1.32, -8.04, 19.49], [-2.71, -6.62, 19.95], [3.28, -5.24, 20.55], [-0.9, -9.09, 21.15], [2.3, -2.44, 21.61], [5.02, -5.06, 22.71], [-3.64, -6.48, 23.19], [-1.27, -7.88, 23.84], [1.84, -4.05, 24.43], [-4.11, -5.5, 24.91], [2.16, -3.18, 26.22], [-0.03, -1.7, 26.01], [0.0, -0.25, 27.9], [3.79, -4.26, 27.11], [1.12, -8.57, 29.23], [2.61, -7.85, 6.63], [1.23, -6.54, 7.1], [-3.83, -5.21, 7.38], [-2.63, -3.8, 8.19], [0.57, -7.7, 8.78], [-2.23, -5.06, 9.79], [-0.0, -6.48, 10.27], [2.36, -7.86, 10.9], [-0.02, -9.26, 11.48], [-0.41, -5.42, 11.94], [0.49, -8.04, 13.04], [-0.9, -6.62, 13.5], [-2.15, -5.24, 14.1], [0.91, -9.09, 14.7], [2.3, -7.68, 15.16], [-4.03, -5.06, 16.26], [1.81, -6.47, 16.72], [0.56, -7.86, 17.33], [-3.62, -4.0, 17.93], [1.4, -5.42, 18.39], [2.3, -8.04, 19.49], [0.91, -6.62, 19.95], [-3.96, -5.24, 20.55], [-2.71, -3.86, 21.15], [0.49, -7.68, 21.61], [-2.22, -5.06, 22.71], [-0.04, -6.46, 23.17], [2.31, -7.85, 23.93], [0.01, -9.29, 24.4], [-0.46, -5.48, 24.92], [0.42, -8.35, 26.13], [-1.87, -6.83, 25.92], [-1.76, -7.13, 29.07], [-3.26, -4.62, 27.0], [-1.73, -2.09, 29.15], [-1.19, -8.41, 43.77], [1.53, -2.34, 43.77], [-0.18, -6.85, 43.24], [2.54, -3.9, 43.24], [0.95, -5.09, 42.81], [3.67, -5.67, 42.8], [-0.66, -9.31, 42.04], [-3.37, -6.68, 42.04], [0.23, -2.29, 41.47], [2.95, -3.23, 41.47], [2.12, -5.85, 40.17], [4.84, -4.9, 40.17], [3.0, -4.08, 39.65], [0.28, -1.43, 39.65], [-1.32, -7.68, 39.0], [1.38, -3.07, 39.0], [2.48, -6.7, 38.31], [-0.23, -4.08, 38.3], [3.35, -4.9, 37.84], [0.64, -5.86, 37.84], [-0.23, -3.23, 36.47], [-2.94, -7.51, 36.48], [0.64, -1.43, 36.0], [3.36, -4.05, 36.01], [1.75, -5.06, 35.42], [4.47, -5.67, 35.4], [0.2, -4.13, 34.55], [-2.53, -6.68, 34.59], [1.06, -2.29, 34.18], [-1.64, -8.44, 34.22], [2.75, -5.64, 32.98], [0.05, -5.04, 33.02], [3.67, -4.05, 32.14], [0.93, -6.66, 32.15], [-0.65, -7.55, 31.78], [2.29, -2.85, 31.77], [1.93, -6.94, 29.09], [-0.58, -3.26, 29.93], [4.11, -4.69, 30.56], [1.28, -5.99, 30.58], [-1.19, -3.17, 43.77], [1.53, -7.58, 43.77], [-0.18, -1.61, 43.24], [-2.89, -3.9, 43.24], [-4.48, -5.09, 42.81], [-1.77, -5.67, 42.8], [-0.66, -4.08, 42.04], [2.06, -6.68, 42.04], [0.23, -7.53, 41.47], [-2.48, -3.23, 41.47], [-3.31, -5.85, 40.17], [-0.59, -4.9, 40.17], [-2.43, -4.08, 39.65], [0.28, -6.67, 39.65], [-1.32, -2.44, 39.0], [1.38, -8.31, 39.0], [-2.95, -6.7, 38.31], [-0.23, -9.32, 38.3], [-2.08, -4.9, 37.84], [0.64, -0.62, 37.84], [-0.23, -8.47, 36.47], [2.49, -7.51, 36.48], [0.64, -6.67, 36.0], [-2.07, -4.05, 36.01], [-3.68, -5.05, 35.4], [-0.98, -5.67, 35.42], [0.18, -9.32, 34.55], [2.88, -6.59, 34.53], [1.05, -7.52, 34.25], [-1.64, -3.2, 34.22], [-2.71, -5.71, 32.97], [0.02, -10.27, 32.97], [-1.94, -4.0, 32.38], [0.9, -1.48, 32.27], [-0.5, -2.58, 31.8], [2.13, -8.22, 32.01], [-2.09, -6.68, 30.6], [0.23, -10.11, 29.5], [-1.53, -4.79, 30.67], [-4.09, -6.03, 30.58]], "relaxed_positions_A": [[0.8, -2.61, 6.63], [-0.58, -1.3, 7.1], [-0.21, -5.21, 7.38], [0.99, -3.8, 8.19], [-1.24, -2.46, 8.78], [1.39, -5.06, 9.79], [3.62, -6.48, 10.27], [0.55, -2.62, 10.9], [-1.83, -4.02, 11.48], [3.21, -5.42, 11.94], [-1.32, -2.8, 13.04], [2.72, -6.62, 13.5], [1.47, -5.24, 14.1], [-0.9, -3.86, 14.7], [0.49, -2.44, 15.16], [-0.41, -5.06, 16.26], [0.0, -1.24, 16.72], [-1.25, -2.62, 17.33], [0.0, -4.0, 17.93], [5.02, -5.42, 18.39], [0.49, -2.8, 19.49], [-0.9, -1.38, 19.95], [-0.34, -5.24, 20.55], [0.91, -3.86, 21.15], [-1.32, -2.44, 21.61], [1.4, -5.06, 22.71], [3.63, -6.47, 23.18], [0.57, -2.62, 23.95], [-1.79, -4.08, 24.41], [3.16, -5.53, 24.96], [-1.54, -3.37, 26.27], [1.83, -6.98, 25.71], [1.55, -6.1, 27.56], [0.03, -4.56, 27.15], [0.78, -3.48, 29.04], [-1.01, -7.85, 6.63], [-2.39, -6.54, 7.1], [3.41, -5.21, 7.38], [-0.82, -9.04, 8.19], [2.38, -2.46, 8.78], [5.01, -5.06, 9.79], [-3.62, -6.48, 10.27], [-1.26, -7.86, 10.9], [1.79, -4.02, 11.48], [-4.03, -5.42, 11.94], [2.3, -2.8, 13.04], [0.91, -1.38, 13.5], [5.09, -5.24, 14.1], [2.72, -3.86, 14.7], [-1.32, -7.68, 15.16], [3.21, -5.06, 16.26], [-1.81, -6.47, 16.72], [2.37, -2.62, 17.33], [3.63, -4.0, 17.93], [-2.22, -5.42, 18.39], [-1.32, -8.04, 19.49], [-2.71, -6.62, 19.95], [3.28, -5.24, 20.55], [-0.9, -9.09, 21.15], [2.3, -2.44, 21.61], [5.02, -5.06, 22.71], [-3.62, -6.48, 23.21], [-1.27, -7.88, 23.83], [1.85, -4.06, 24.43], [-4.13, -5.49, 24.92], [2.18, -3.22, 26.23], [0.02, -1.75, 26.1], [0.04, -0.24, 27.91], [3.81, -4.31, 27.11], [1.14, -8.56, 29.22], [2.61, -7.85, 6.63], [1.23, -6.54, 7.1], [-3.83, -5.21, 7.38], [-2.63, -3.8, 8.19], [0.57, -7.7, 8.78], [-2.23, -5.06, 9.79], [-0.0, -6.48, 10.27], [2.36, -7.86, 10.9], [-0.02, -9.26, 11.48], [-0.41, -5.42, 11.94], [0.49, -8.04, 13.04], [-0.9, -6.62, 13.5], [-2.15, -5.24, 14.1], [0.91, -9.09, 14.7], [2.3, -7.68, 15.16], [-4.03, -5.06, 16.26], [1.81, -6.47, 16.72], [0.56, -7.86, 17.33], [-3.62, -4.0, 17.93], [1.4, -5.42, 18.39], [2.3, -8.04, 19.49], [0.91, -6.62, 19.95], [-3.96, -5.24, 20.55], [-2.71, -3.86, 21.15], [0.49, -7.68, 21.61], [-2.22, -5.06, 22.71], [-0.03, -6.47, 23.17], [2.34, -7.86, 23.92], [0.0, -9.28, 24.39], [-0.47, -5.49, 24.92], [0.38, -8.33, 26.12], [-1.82, -6.87, 26.02], [-1.75, -7.13, 29.05], [-3.29, -4.65, 27.02], [-1.74, -2.06, 29.11], [-1.2, -8.39, 43.75], [1.51, -2.33, 43.75], [-0.19, -6.84, 43.23], [2.53, -3.89, 43.23], [0.94, -5.07, 42.79], [3.65, -5.65, 42.79], [-0.67, -9.3, 42.02], [-3.38, -6.67, 42.02], [0.22, -2.28, 41.45], [2.94, -3.21, 41.45], [2.1, -5.84, 40.15], [4.82, -4.89, 40.15], [2.99, -4.07, 39.63], [0.27, -1.42, 39.63], [-1.34, -7.67, 38.99], [1.37, -3.06, 38.98], [2.47, -6.68, 38.3], [-0.25, -4.07, 38.29], [3.34, -4.89, 37.82], [0.62, -5.85, 37.82], [-0.24, -3.22, 36.46], [-2.95, -7.5, 36.46], [0.63, -1.42, 35.98], [3.34, -4.04, 35.99], [1.76, -5.06, 35.38], [4.46, -5.66, 35.36], [0.21, -4.11, 34.54], [-2.53, -6.68, 34.59], [1.05, -2.28, 34.16], [-1.64, -8.43, 34.19], [2.77, -5.65, 32.96], [0.07, -5.01, 33.0], [3.67, -4.05, 32.13], [0.93, -6.66, 32.15], [-0.65, -7.54, 31.76], [2.3, -2.84, 31.76], [1.92, -6.92, 29.08], [-0.6, -3.24, 29.91], [4.12, -4.67, 30.54], [1.31, -5.98, 30.57], [-1.2, -3.16, 43.75], [1.51, -7.57, 43.75], [-0.19, -1.6, 43.23], [-2.9, -3.89, 43.23], [-4.49, -5.07, 42.79], [-1.78, -5.65, 42.79], [-0.67, -4.06, 42.02], [2.05, -6.67, 42.02], [0.22, -7.51, 41.45], [-2.5, -3.21, 41.45], [-3.33, -5.84, 40.15], [-0.61, -4.89, 40.15], [-2.44, -4.07, 39.63], [0.27, -6.66, 39.63], [-1.34, -2.43, 38.99], [1.37, -8.29, 38.98], [-2.96, -6.68, 38.3], [-0.25, -9.31, 38.29], [-2.1, -4.89, 37.82], [0.62, -0.61, 37.82], [-0.24, -8.46, 36.46], [2.48, -7.5, 36.46], [0.63, -6.66, 35.98], [-2.09, -4.04, 35.99], [-3.69, -5.04, 35.36], [-0.98, -5.65, 35.39], [0.17, -9.3, 34.54], [2.89, -6.6, 34.53], [1.04, -7.5, 34.23], [-1.63, -3.18, 34.2], [-2.69, -5.71, 32.96], [0.04, -10.26, 32.95], [-1.94, -4.02, 32.38], [0.9, -1.48, 32.26], [-0.5, -2.56, 31.76], [2.14, -8.22, 32.0], [-2.08, -6.67, 30.58], [0.26, -10.1, 29.52], [-1.52, -4.79, 30.66], [-4.07, -6.01, 30.58]], "largest_force_eV_per_A": 0.021}, "notes_on_the_results": {"warnings": ["The slab of Ag₂O₃ carries a field, by which its levels are put 0.23 eV lower at the interface than in its middle. The values are less sure for that.", "The joined cell has rearranged, moving an atom of O in Ag₂O₃ by 2.9 Å and an atom of Ti in Ti₂O₃ by 2.2 Å, and another search could end elsewhere.", "The crystals have begun to react or mix, and the values include that. These atoms have lost at least half of their shortest bonds to their own crystal, and are bonded to the other: 4 O of Ag₂O₃ (from Ag to Ti) and 3 Ti of Ti₂O₃ (from O to O)."]}, "run_times": ["structure search with the learned potential PET-MAD and D3 (185 atoms): 493 s on 16 vCPUs (AMD EPYC).", "r²SCAN+rVV10 potentials and edges of a bulk crystal in our DFT code (10 atoms): 10 s on 16 vCPUs (Intel Xeon).", "HSE06 band edges of a bulk crystal in our DFT code (10 atoms): 29 s on 16 vCPUs (Intel Xeon).", "r²SCAN+rVV10 relaxation of a slab in our DFT code, 3 runs (80 to 185 atoms): 58 to 606 s each on 16 vCPUs (AMD EPYC, Intel Xeon).", "r²SCAN+rVV10 single point of a slab in our DFT code, 3 runs (80 to 185 atoms): 61 to 389 s each on 16 vCPUs (AMD EPYC, Intel Xeon)."]}